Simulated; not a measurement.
{"material": "Pnma Sb₂S₃(100) on Ia-3 La₂O₃(110)", "family": "junctions of semiconductors and insulators", "design": {"substrate": "La2O3 Ia-3", "film": "Sb2S3", "fit": 1}, "method": "One abrupt interface between two stoichiometric slabs in vacuum, at 0 K, with the film strained to the substrate. Indices are on the axes of each space group's standard setting. Each crystal was relaxed beforehand in r²SCAN+rVV10 in VASP. The learned potential PET-MAD ranked its faces and endings, and with D3 chose the arrangement, and but for magnetic metals and some other magnets set the film's thinning and inner displacements and each slab's far face, which DFT holds as they are. r²SCAN+rVV10 in our DFT code (PAW, 480 eV, dipole correction) relaxed up to 6 Å on each side of the interface, and the same atoms of each slab alone, for up to three pairs of endings. The values are those of the pair with the highest work of separation less the cost of its two cuts, which is the potential's less what the bare slabs gain in DFT. Band edges are those of the unstrained bulk crystals in HSE06, plus any spin–orbit shift from r²SCAN in VASP, lined up by the atoms' potentials in each slab's middle, and followed to the interface along any field there.", "check_against_measurements": {"summary": "The valence offsets were compared with published measurements on 103 pairs, whatever face was measured, and the conduction offsets on 40, many of them derived from measured gaps. They were 0.91 and 0.93 eV off (root mean square). Half of the valence offsets were within 0.38 eV, but 19 missed by over 1 eV, and the worst by 3.9 eV. Sorted afterwards, those with a face that is said to be made neutral by a partly filled plane, or with a warning of a field, did no better than predicting no change, and those with a gap of over 6 eV were about 1.2 eV off. The work and the dipole are unchecked. About a fifth of the library was added after this comparison: most of its magnets, ordered alloys and semimetals, every crystal of over 24 atoms, and those with Pr, Nd or a noble gas.", "properties": {"valence offset": {"bar": "missed, with a mean error in a change of 0.92 eV, against a bar of 0.35 and 1.76 for predicting no change", "least_change_taken_as_resolved": "0.95 eV"}, "conduction offset": {"bar": "missed, with a mean error in a change of 0.70 eV, against a bar of 0.35 and 1.42 for predicting no change", "least_change_taken_as_resolved": "0.95 eV"}}}, "warnings": ["Only those faces of La₂O₃ that have small cells were tried, so it may have one of lower energy.", "Nothing tests how far the two crystals would react in time, or whether this interface could be grown. Other faces, endings or oxygen contents can give very different values."], "substrate": {"formula": "La2O3", "space_group": "Ia-3", "lattice_lengths_A": [11.335, 11.335, 11.335], "face": "(110)", "cells_in_the_ending": 1, "outer_planes_before_relaxing": "LaO₃, La₃O₃ at 0.4 Å, La₃O₄ at 2.2 Å, LaO₂ at 2.5 Å", "on_the_relaxed_bare_face": "each element's outermost atom lies at a depth of 0.0 Å for O and 0.1 Å for La", "hse06_gap_eV": 4.91, "r2scan_rvv10_gap_without_spin_orbit_coupling_eV": 3.78, "spin_orbit_coupling_included": true, "bare_ionisation_energy_eV": 5.17, "bare_electron_affinity_eV": 0.26}, "film": {"formula": "Sb2S3", "space_group": "Pnma", "lattice_lengths_A": [11.443, 3.839, 11.22], "face": "(100)", "cells_in_the_ending": 1, "outer_planes_before_relaxing": "S, SbS at 0.8 Å, SbS at 1.9 Å, SbS at 2.8 Å", "on_the_relaxed_bare_face": "each element's outermost atom lies at a depth of 0.0 Å for S and 0.7 Å for Sb", "note": "The lattice lengths are the unstrained crystal's, and the bare levels the strained film's.", "hse06_gap_eV": 1.78, "r2scan_rvv10_gap_without_spin_orbit_coupling_eV": 1.47, "spin_orbit_coupling_included": true, "bare_ionisation_energy_eV": 5.83, "bare_electron_affinity_eV": 4.04}, "fit": "4 cells of Sb₂S₃(100) on 2 of La₂O₃(110), with [001] along [001], in 181.7 Å² and 360 atoms; the film is strained by +4.4% and +1.0% in the plane and −1.9% along its normal", "values": {"valence_offset_eV": 1.04, "conduction_offset_eV": -2.08, "work_of_separation_J_per_m2": 0.65, "shortest_distance_across_A": 1.99, "interface_dipole_eV": 1.71, "alignment": "straddling (type I), with the lower conduction edge in Sb₂S₃ and the higher valence edge in Sb₂S₃"}, "standard_errors": {"work_of_separation_J_per_m2": 0.01, "valence_offset_eV": 0.01, "conduction_offset_eV": 0.01, "interface_dipole_eV": 0.07, "shortest_distance_across_A": 0.01}, "definitions": {"valence_offset_eV": "The film's valence edge less the substrate's.", "conduction_offset_eV": "The film's conduction edge less the substrate's.", "work_of_separation_J_per_m2": "The energy to part the interface into two relaxed slabs, with the film still strained.", "shortest_distance_across_A": "The shortest distance between an atom of the substrate and one of the film.", "interface_dipole_eV": "How far joining raises the film's levels against the substrate's, from where a common vacuum level puts them.", "standard_errors": "Rough allowances for tied endings, a field in a slab, charge in r²SCAN's bands or a semimetal's gap on the k-mesh. They aren't statistical, and leave out the method's own error."}, "search": ["the learned potential PET-MAD, with D3's dispersion, relaxed 64 placings of 2 pairs of endings, and has a work of separation of 0.75 J/m² for this one", "La₂O₃ ends, before relaxing and in one cell of its face, in LaO₃, La₃O₃ at 0.4 Å, La₃O₄ at 2.2 Å, LaO₂ at 2.5 Å", "Sb₂S₃ ends, before relaxing and in one cell of its face, in S, SbS at 0.8 Å, SbS at 1.9 Å, SbS at 2.8 Å"], "other_endings": ["in the same DFT with La₂O₃ ending in La₃O₄, LaO₂ at 0.4 Å, LaO₃ at 2.0 Å, La₃O₃ at 2.4 Å, which ranks 0.01 J/m² behind: valence offset +1.06 eV, conduction offset −2.06 eV, dipole +1.85 eV and work of separation 0.63 J/m², with a bare ionisation energy of 5.04 eV for La₂O₃ and Sb–O nearest across (its joined cell's furthest atom, of O, moved 0.68 Å)", "another pair of endings ties with the first, in this ranking or in the potential's alone, so its values could have come first"], "bonding": "shortest distance across 1.99 Å (Sb–O, the film's atom first); contacts within 1.17 times their covalent radii and 0.7 Å of both atoms' shortest: Sb–O 1.7 per nm² at 1.99–2.04 Å, S–La 8.3 per nm² at 3.07–3.65 Å, Sb–La 1.1 per nm² at 3.72–3.78 Å", "structure": {"cell_A": [[6.544, 9.255, 0.0], [-13.088, 9.255, 0.0], [0.0, 0.0, 56.0]], "symbols": "La O O O La La O O O La O La O O La La O O La O La O O O La La O O O La O La O O La La O O La O La O O O La La O O O La O La O O La La O O La O La O O O La La O O O La O La O O La La O O La O La O O O La La O O O La O La O O La La O O La O La O O O La La O O O La O La O O La La O O La O La O O O La La O O O La O La O O La La O O La O La O O O La La O O O La O La O O La La O O La O La O O O La La O O O La O La O O La La O O La O La O O O La La O O O La O La O O La La O O La O S Sb S S Sb Sb S S Sb S S Sb S S Sb Sb S S Sb S S Sb S S Sb Sb S S Sb S S Sb S S Sb Sb S S Sb S S Sb S S Sb Sb S S Sb S S Sb S S Sb Sb S S Sb S S Sb S S Sb Sb S S Sb S S Sb S S Sb Sb S S Sb S S Sb S S Sb Sb S S Sb S S Sb S S Sb Sb S S Sb S S Sb S S Sb Sb S S Sb S S Sb S S Sb Sb S S Sb S S Sb S S Sb Sb S S Sb S S Sb S S Sb Sb S S Sb S S Sb S S Sb Sb S S Sb S S Sb S S Sb Sb S S Sb S", "substrate_atoms": 200, "positions_from_the_learned_potential_A": [[1.87, 5.61, 7.33], [5.87, 8.56, 7.43], [-7.52, 10.19, 7.38], [-8.88, 14.8, 7.51], [-8.38, 12.46, 7.57], [-1.84, 7.83, 7.54], [-6.15, 12.77, 7.83], [2.18, 3.46, 7.73], [-0.43, 5.98, 7.62], [-5.23, 10.53, 7.73], [-0.83, 9.18, 9.05], [4.75, 7.07, 9.13], [2.24, 6.88, 9.21], [-0.58, 2.4, 9.36], [-1.57, 4.6, 9.35], [-8.21, 9.25, 9.4], [-5.93, 16.08, 9.45], [-8.82, 11.6, 9.68], [-11.32, 11.45, 9.66], [-5.81, 9.37, 9.7], [-1.45, 7.96, 11.24], [-5.98, 12.73, 11.28], [-8.75, 15.23, 11.26], [-0.54, 5.66, 11.39], [1.82, 6.04, 11.44], [-4.75, 10.68, 11.44], [2.22, 3.69, 11.51], [0.87, 8.36, 11.58], [-12.2, 10.14, 11.59], [-8.35, 12.87, 11.65], [4.17, 9.25, 13.12], [-5.09, 14.01, 13.19], [-2.49, 7.17, 13.21], [-9.03, 11.27, 13.33], [4.91, 6.94, 13.42], [1.64, 2.31, 13.42], [-0.78, 2.61, 13.51], [2.49, 6.72, 13.63], [1.82, 9.12, 13.65], [-7.44, 13.89, 13.72], [-4.72, 10.28, 15.2], [2.38, 3.73, 15.27], [-0.9, 5.52, 15.28], [-12.05, 10.21, 15.36], [-1.82, 7.83, 15.43], [-8.37, 12.46, 15.43], [0.55, 8.24, 15.49], [5.5, 7.94, 15.57], [-7.1, 10.42, 15.58], [1.45, 5.92, 15.65], [-7.33, 13.81, 17.13], [1.45, 2.45, 17.2], [-4.31, 11.53, 17.22], [2.72, 7.07, 17.34], [-8.18, 9.25, 17.43], [-1.64, 4.63, 17.43], [-9.26, 11.44, 17.52], [-2.23, 6.98, 17.64], [-7.99, 16.06, 17.66], [0.78, 4.7, 17.73], [-7.99, 12.59, 19.2], [0.55, 8.09, 19.28], [-12.05, 10.57, 19.29], [-7.1, 10.27, 19.37], [-4.72, 10.68, 19.43], [1.82, 6.05, 19.43], [5.5, 8.3, 19.5], [-5.65, 12.99, 19.58], [-8.92, 14.78, 19.59], [-1.82, 8.23, 19.66], [0.92, 4.63, 21.13], [-8.36, 9.4, 21.22], [-8.98, 11.82, 21.26], [-5.75, 15.86, 21.31], [-11.43, 11.58, 21.45], [-8.19, 16.18, 21.43], [2.49, 7.22, 21.46], [-4.14, 11.26, 21.66], [-1.41, 4.55, 21.61], [-10.7, 9.27, 21.69], [1.87, 5.71, 23.24], [5.62, 8.38, 23.19], [-7.49, 10.1, 23.37], [-8.8, 14.81, 23.31], [-8.33, 12.51, 23.5], [-1.77, 7.92, 23.56], [-5.96, 12.86, 23.58], [2.29, 3.24, 23.65], [-0.57, 5.79, 23.63], [-5.01, 10.6, 23.81], [-0.66, 9.54, 24.69], [4.68, 7.24, 25.19], [2.35, 7.3, 24.74], [-0.36, 2.64, 25.12], [-4.8, 13.95, 25.38], [-8.33, 9.07, 25.25], [-6.18, 15.72, 25.05], [-8.81, 11.48, 25.65], [-11.32, 11.36, 25.58], [-5.92, 9.2, 25.82], [-1.4, 14.86, 7.33], [-3.95, 8.56, 7.43], [2.3, 10.19, 7.38], [-5.61, 5.54, 7.51], [1.44, 12.46, 7.57], [-5.11, 17.09, 7.54], [-2.88, 3.51, 7.83], [-1.09, 12.71, 7.73], [-3.7, 15.23, 7.62], [4.59, 10.53, 7.73], [-10.64, 9.18, 9.05], [-5.07, 7.07, 9.13], [-7.58, 6.88, 9.21], [-3.85, 11.66, 9.36], [-4.84, 13.86, 9.35], [1.6, 9.25, 9.4], [-2.66, 6.83, 9.45], [1.0, 11.6, 9.68], [-1.5, 11.45, 9.66], [4.0, 9.37, 9.7], [-4.72, 17.21, 11.24], [-2.71, 3.47, 11.28], [-5.48, 5.98, 11.26], [-3.82, 14.91, 11.39], [-7.99, 6.04, 11.44], [-1.47, 1.43, 11.44], [-1.05, 12.94, 11.51], [-8.95, 8.36, 11.58], [-2.39, 10.14, 11.59], [-5.08, 3.62, 11.65], [-5.65, 9.25, 13.12], [-1.82, 4.76, 13.19], [-5.76, 16.42, 13.21], [0.78, 11.27, 13.33], [-4.91, 6.94, 13.42], [-1.64, 11.57, 13.42], [-4.06, 11.86, 13.51], [-7.33, 6.72, 13.63], [-7.99, 9.12, 13.65], [-4.17, 4.64, 13.72], [-1.45, 1.02, 15.2], [-0.9, 12.98, 15.27], [-4.17, 14.77, 15.28], [-2.23, 10.21, 15.36], [-5.09, 17.09, 15.43], [1.45, 12.46, 15.43], [-9.27, 8.24, 15.49], [-4.31, 7.94, 15.57], [2.72, 10.42, 15.58], [-8.37, 5.92, 15.65], [-4.06, 4.56, 17.13], [-1.82, 11.7, 17.2], [-1.04, 2.27, 17.22], [-7.1, 7.07, 17.34], [1.64, 9.25, 17.43], [-4.91, 13.88, 17.43], [0.55, 11.44, 17.52], [-5.5, 16.24, 17.64], [-4.72, 6.81, 17.66], [-2.49, 13.95, 17.73], [-4.72, 3.34, 19.2], [-9.27, 8.09, 19.28], [-2.23, 10.57, 19.29], [2.72, 10.27, 19.37], [-1.45, 1.42, 19.43], [-7.99, 6.05, 19.43], [-4.31, 8.3, 19.5], [-2.38, 3.73, 19.58], [-5.65, 5.53, 19.59], [-11.64, 8.23, 19.66], [-2.43, 13.84, 21.07], [1.44, 9.37, 21.23], [0.69, 11.73, 21.09], [-2.5, 6.67, 21.38], [-1.66, 11.52, 21.47], [-4.89, 7.01, 21.44], [-7.31, 7.26, 21.47], [-0.73, 2.16, 21.58], [-4.74, 13.72, 21.67], [-0.95, 9.21, 21.7], [-1.45, 14.9, 23.13], [-4.2, 8.3, 23.47], [2.44, 10.27, 23.17], [-5.48, 5.66, 23.3], [1.52, 12.52, 23.29], [-5.16, 17.05, 23.44], [-2.63, 3.73, 23.5], [-0.94, 12.63, 23.45], [-3.79, 15.04, 23.57], [-1.77, 1.31, 23.63], [-10.68, 9.31, 24.98], [-5.18, 6.96, 25.16], [-7.54, 6.93, 25.03], [-3.53, 11.93, 24.88], [-1.54, 4.57, 25.28], [1.76, 9.45, 25.43], [-2.82, 6.62, 25.63], [1.09, 11.83, 25.34], [-1.25, 11.57, 25.52], [4.09, 9.44, 25.47], [-8.01, 6.1, 48.67], [-4.04, 15.19, 48.03], [-8.02, 9.56, 47.91], [-3.5, 12.5, 47.0], [-7.01, 7.54, 46.77], [-6.41, 11.84, 46.15], [-3.56, 15.87, 45.75], [-5.51, 9.64, 45.14], [-2.97, 13.32, 44.75], [-5.57, 13.03, 44.12], [-7.16, 7.32, 43.09], [-7.82, 9.9, 42.46], [-3.84, 15.44, 42.16], [-5.15, 10.15, 41.41], [-8.05, 6.03, 41.11], [-5.46, 13.22, 40.49], [-8.35, 9.1, 40.2], [-3.11, 13.06, 39.45], [-5.68, 9.35, 39.14], [-6.34, 11.94, 38.51], [-7.99, 6.13, 37.47], [-4.05, 15.11, 36.85], [-8.03, 9.58, 36.56], [-3.46, 12.56, 35.8], [-7.1, 7.43, 35.5], [-6.42, 11.8, 34.88], [-3.52, 15.91, 34.59], [-5.49, 9.65, 33.84], [-2.93, 13.36, 33.54], [-5.53, 13.09, 32.91], [-7.13, 7.29, 31.77], [-7.59, 9.67, 31.09], [-3.77, 15.4, 30.87], [-4.57, 10.21, 30.41], [-7.53, 6.07, 29.69], [-4.95, 13.5, 29.58], [-8.04, 9.05, 28.63], [-2.97, 12.93, 28.18], [-5.56, 9.57, 27.79], [-6.22, 12.04, 27.38], [-11.28, 8.42, 48.67], [5.77, 8.25, 48.03], [1.79, 2.62, 47.91], [-6.77, 14.81, 47.0], [-10.28, 9.85, 46.77], [3.41, 4.9, 46.15], [6.25, 8.92, 45.75], [-8.78, 11.95, 45.14], [-6.24, 15.64, 44.75], [4.24, 6.09, 44.12], [-10.43, 9.63, 43.09], [1.99, 2.96, 42.46], [5.97, 8.5, 42.16], [-8.42, 12.46, 41.41], [-11.32, 8.34, 41.11], [4.36, 6.28, 40.49], [1.46, 2.16, 40.2], [-6.38, 15.37, 39.45], [-8.95, 11.67, 39.14], [3.48, 5.0, 38.51], [-11.26, 8.45, 37.47], [5.77, 8.16, 36.85], [1.78, 2.63, 36.56], [-6.73, 14.87, 35.8], [-10.37, 9.74, 35.5], [3.4, 4.86, 34.88], [6.29, 8.97, 34.59], [-8.76, 11.96, 33.84], [-6.2, 15.67, 33.54], [4.29, 6.15, 32.91], [-10.0, 9.49, 31.66], [-10.46, 11.96, 31.27], [-6.73, 17.72, 30.8], [-8.28, 12.57, 30.33], [-11.25, 7.96, 29.47], [4.15, 6.14, 29.39], [-11.62, 11.27, 28.99], [-5.9, 15.3, 28.16], [-8.65, 11.86, 27.71], [-9.3, 14.27, 27.17], [-1.47, 1.48, 48.67], [2.5, 10.56, 48.03], [-1.48, 4.94, 47.91], [3.05, 7.87, 47.0], [-0.46, 2.91, 46.77], [0.14, 7.21, 46.15], [2.98, 11.24, 45.75], [1.03, 5.01, 45.14], [3.58, 8.7, 44.75], [0.97, 8.41, 44.12], [-0.61, 2.69, 43.09], [-1.28, 5.27, 42.46], [2.7, 10.82, 42.16], [1.4, 5.52, 41.41], [-1.51, 1.4, 41.11], [1.09, 8.59, 40.49], [-1.81, 4.47, 40.2], [3.43, 8.43, 39.45], [0.87, 4.73, 39.14], [0.2, 7.31, 38.51], [-1.44, 1.5, 37.47], [2.5, 10.48, 36.85], [-1.49, 4.95, 36.56], [3.09, 7.93, 35.8], [-0.55, 2.8, 35.5], [0.12, 7.17, 34.88], [3.02, 11.29, 34.59], [1.05, 5.02, 33.84], [3.62, 8.73, 33.54], [1.01, 8.46, 32.91], [-0.68, 2.5, 31.91], [-1.22, 4.89, 31.35], [2.59, 10.75, 30.9], [1.77, 5.55, 30.12], [-0.9, 1.38, 29.75], [1.41, 8.93, 29.63], [-1.43, 4.32, 28.85], [3.45, 8.31, 28.29], [0.9, 4.8, 27.99], [0.14, 7.06, 27.04], [-4.74, 3.79, 48.67], [-0.77, 12.88, 48.03], [-4.75, 7.25, 47.91], [-0.23, 10.19, 47.0], [-3.73, 5.22, 46.77], [-3.14, 9.52, 46.15], [-0.29, 13.55, 45.75], [-2.24, 7.32, 45.14], [0.31, 11.01, 44.75], [-2.3, 10.72, 44.12], [-3.88, 5.01, 43.09], [-4.55, 7.59, 42.46], [-0.57, 13.13, 42.16], [-1.87, 7.83, 41.41], [-4.78, 3.71, 41.11], [-2.18, 10.91, 40.49], [-5.08, 6.79, 40.2], [0.16, 10.75, 39.45], [-2.41, 7.04, 39.14], [-3.07, 9.62, 38.51], [-4.72, 3.82, 37.47], [-0.78, 12.79, 36.85], [-4.76, 7.26, 36.56], [-0.19, 10.24, 35.8], [-3.82, 5.11, 35.5], [-3.15, 9.49, 34.88], [-0.25, 13.6, 34.59], [-2.22, 7.33, 33.84], [0.35, 11.04, 33.54], [-2.26, 10.77, 32.91], [-3.64, 4.82, 31.65], [-4.09, 7.67, 31.07], [-0.28, 13.19, 30.8], [-1.75, 7.96, 30.25], [-4.7, 3.48, 29.62], [-2.26, 10.57, 29.49], [-5.11, 6.74, 28.85], [0.55, 10.65, 28.13], [-2.27, 7.1, 27.66], [-2.78, 9.52, 27.21]], "relaxed_positions_A": [[1.87, 5.61, 7.33], [5.87, 8.56, 7.43], [-7.52, 10.19, 7.38], [-8.88, 14.8, 7.51], [-8.38, 12.46, 7.57], [-1.84, 7.83, 7.54], [-6.15, 12.77, 7.83], [2.18, 3.46, 7.73], [-0.43, 5.98, 7.62], [-5.23, 10.53, 7.73], [-0.83, 9.18, 9.05], [4.75, 7.07, 9.13], [2.24, 6.88, 9.21], [-0.58, 2.4, 9.36], [-1.57, 4.6, 9.35], [-8.21, 9.25, 9.4], [-5.93, 16.08, 9.45], [-8.82, 11.6, 9.68], [-11.32, 11.45, 9.66], [-5.81, 9.37, 9.7], [-1.45, 7.96, 11.24], [-5.98, 12.73, 11.28], [-8.75, 15.23, 11.26], [-0.54, 5.66, 11.39], [1.82, 6.04, 11.44], [-4.75, 10.68, 11.44], [2.22, 3.69, 11.51], [0.87, 8.36, 11.58], [-12.2, 10.14, 11.59], [-8.35, 12.87, 11.65], [4.17, 9.25, 13.12], [-5.09, 14.01, 13.19], [-2.49, 7.17, 13.21], [-9.03, 11.27, 13.33], [4.91, 6.94, 13.42], [1.64, 2.31, 13.42], [-0.78, 2.61, 13.51], [2.49, 6.72, 13.63], [1.82, 9.12, 13.65], [-7.44, 13.89, 13.72], [-4.72, 10.28, 15.2], [2.38, 3.73, 15.27], [-0.9, 5.52, 15.28], [-12.05, 10.21, 15.36], [-1.82, 7.83, 15.43], [-8.37, 12.46, 15.43], [0.55, 8.24, 15.49], [5.5, 7.94, 15.57], [-7.1, 10.42, 15.58], [1.45, 5.92, 15.65], [-7.33, 13.81, 17.13], [1.45, 2.45, 17.2], [-4.31, 11.53, 17.22], [2.72, 7.07, 17.34], [-8.18, 9.25, 17.43], [-1.64, 4.63, 17.43], [-9.26, 11.44, 17.52], [-2.23, 6.98, 17.64], [-7.99, 16.06, 17.66], [0.78, 4.7, 17.73], [-7.99, 12.59, 19.2], [0.55, 8.09, 19.28], [-12.05, 10.57, 19.29], [-7.1, 10.27, 19.37], [-4.72, 10.68, 19.43], [1.82, 6.05, 19.43], [5.5, 8.3, 19.5], [-5.65, 12.99, 19.58], [-8.92, 14.78, 19.59], [-1.82, 8.23, 19.66], [0.9, 4.63, 21.16], [-8.37, 9.4, 21.21], [-8.98, 11.82, 21.29], [-5.75, 15.86, 21.33], [-11.44, 11.57, 21.45], [-8.19, 16.18, 21.42], [2.49, 7.23, 21.48], [-4.14, 11.26, 21.69], [-1.42, 4.53, 21.62], [-10.7, 9.27, 21.71], [1.86, 5.71, 23.24], [5.62, 8.38, 23.22], [-7.49, 10.09, 23.42], [-8.81, 14.81, 23.33], [-8.35, 12.5, 23.51], [-1.77, 7.93, 23.53], [-5.98, 12.85, 23.61], [2.28, 3.24, 23.7], [-0.6, 5.8, 23.67], [-5.02, 10.6, 23.81], [-0.7, 9.53, 24.77], [4.67, 7.22, 25.17], [2.32, 7.27, 24.8], [-0.4, 2.63, 25.18], [-4.82, 13.95, 25.39], [-8.35, 9.07, 25.29], [-6.18, 15.72, 25.1], [-8.82, 11.5, 25.76], [-11.35, 11.36, 25.61], [-5.92, 9.21, 25.92], [-1.4, 14.86, 7.33], [-3.95, 8.56, 7.43], [2.3, 10.19, 7.38], [-5.61, 5.54, 7.51], [1.44, 12.46, 7.57], [-5.11, 17.09, 7.54], [-2.88, 3.51, 7.83], [-1.09, 12.71, 7.73], [-3.7, 15.23, 7.62], [4.59, 10.53, 7.73], [-10.64, 9.18, 9.05], [-5.07, 7.07, 9.13], [-7.58, 6.88, 9.21], [-3.85, 11.66, 9.36], [-4.84, 13.86, 9.35], [1.6, 9.25, 9.4], [-2.66, 6.83, 9.45], [1.0, 11.6, 9.68], [-1.5, 11.45, 9.66], [4.0, 9.37, 9.7], [-4.72, 17.21, 11.24], [-2.71, 3.47, 11.28], [-5.48, 5.98, 11.26], [-3.82, 14.91, 11.39], [-7.99, 6.04, 11.44], [-1.47, 1.43, 11.44], [-1.05, 12.94, 11.51], [-8.95, 8.36, 11.58], [-2.39, 10.14, 11.59], [-5.08, 3.62, 11.65], [-5.65, 9.25, 13.12], [-1.82, 4.76, 13.19], [-5.76, 16.42, 13.21], [0.78, 11.27, 13.33], [-4.91, 6.94, 13.42], [-1.64, 11.57, 13.42], [-4.06, 11.86, 13.51], [-7.33, 6.72, 13.63], [-7.99, 9.12, 13.65], [-4.17, 4.64, 13.72], [-1.45, 1.02, 15.2], [-0.9, 12.98, 15.27], [-4.17, 14.77, 15.28], [-2.23, 10.21, 15.36], [-5.09, 17.09, 15.43], [1.45, 12.46, 15.43], [-9.27, 8.24, 15.49], [-4.31, 7.94, 15.57], [2.72, 10.42, 15.58], [-8.37, 5.92, 15.65], [-4.06, 4.56, 17.13], [-1.82, 11.7, 17.2], [-1.04, 2.27, 17.22], [-7.1, 7.07, 17.34], [1.64, 9.25, 17.43], [-4.91, 13.88, 17.43], [0.55, 11.44, 17.52], [-5.5, 16.24, 17.64], [-4.72, 6.81, 17.66], [-2.49, 13.95, 17.73], [-4.72, 3.34, 19.2], [-9.27, 8.09, 19.28], [-2.23, 10.57, 19.29], [2.72, 10.27, 19.37], [-1.45, 1.42, 19.43], [-7.99, 6.05, 19.43], [-4.31, 8.3, 19.5], [-2.38, 3.73, 19.58], [-5.65, 5.53, 19.59], [-11.64, 8.23, 19.66], [-2.43, 13.84, 21.11], [1.44, 9.38, 21.22], [0.7, 11.74, 21.14], [-2.5, 6.68, 21.4], [-1.66, 11.52, 21.47], [-4.9, 7.0, 21.43], [-7.32, 7.26, 21.5], [-0.75, 2.15, 21.61], [-4.74, 13.72, 21.68], [-0.94, 9.21, 21.72], [-1.46, 14.89, 23.15], [-4.19, 8.29, 23.51], [2.41, 10.25, 23.23], [-5.48, 5.64, 23.33], [1.48, 12.5, 23.33], [-5.16, 17.04, 23.45], [-2.65, 3.71, 23.53], [-0.96, 12.62, 23.49], [-3.79, 15.05, 23.6], [-1.8, 1.3, 23.66], [-10.68, 9.33, 24.99], [-5.2, 6.97, 25.16], [-7.53, 6.95, 25.05], [-3.56, 11.92, 24.92], [-1.56, 4.56, 25.29], [1.74, 9.43, 25.46], [-2.85, 6.61, 25.83], [1.06, 11.83, 25.42], [-1.27, 11.56, 25.56], [4.06, 9.42, 25.52], [-7.95, 6.12, 48.8], [-3.99, 15.2, 48.17], [-7.96, 9.58, 48.05], [-3.44, 12.52, 47.13], [-6.95, 7.55, 46.91], [-6.35, 11.85, 46.28], [-3.5, 15.88, 45.89], [-5.45, 9.65, 45.27], [-2.91, 13.34, 44.89], [-5.51, 13.05, 44.26], [-7.1, 7.33, 43.22], [-7.76, 9.92, 42.59], [-3.79, 15.46, 42.3], [-5.09, 10.16, 41.54], [-7.99, 6.04, 41.25], [-5.4, 13.24, 40.63], [-8.29, 9.12, 40.33], [-3.05, 13.08, 39.59], [-5.62, 9.37, 39.28], [-6.28, 11.95, 38.65], [-7.93, 6.15, 37.61], [-3.99, 15.12, 36.99], [-7.97, 9.59, 36.69], [-3.4, 12.57, 35.93], [-7.04, 7.44, 35.64], [-6.36, 11.82, 35.02], [-3.47, 15.93, 34.73], [-5.43, 9.66, 33.97], [-2.87, 13.37, 33.67], [-5.47, 13.1, 33.04], [-7.11, 7.33, 31.89], [-7.61, 9.71, 31.13], [-3.72, 15.36, 31.04], [-4.55, 10.22, 30.54], [-7.53, 6.1, 29.82], [-4.9, 13.47, 29.6], [-8.05, 9.04, 28.71], [-2.93, 12.99, 28.22], [-5.56, 9.58, 27.84], [-6.2, 12.08, 27.46], [-11.22, 8.43, 48.8], [5.83, 8.26, 48.17], [1.85, 2.64, 48.05], [-6.71, 14.83, 47.13], [-10.22, 9.86, 46.91], [3.47, 4.91, 46.28], [6.31, 8.94, 45.89], [-8.72, 11.97, 45.27], [-6.18, 15.65, 44.89], [4.3, 6.11, 44.26], [-10.37, 9.65, 43.22], [2.05, 2.98, 42.59], [6.03, 8.52, 42.3], [-8.36, 12.48, 41.54], [-11.26, 8.36, 41.25], [4.42, 6.3, 40.63], [1.52, 2.18, 40.33], [-6.32, 15.39, 39.59], [-8.89, 11.68, 39.28], [3.53, 5.01, 38.65], [-11.2, 8.46, 37.61], [5.83, 8.18, 36.99], [1.84, 2.65, 36.69], [-6.67, 14.88, 35.93], [-10.31, 9.76, 35.64], [3.46, 4.88, 35.02], [6.35, 8.99, 34.73], [-8.71, 11.98, 33.97], [-6.14, 15.69, 33.67], [4.34, 6.16, 33.04], [-10.0, 9.48, 31.8], [-10.5, 11.95, 31.3], [-6.74, 17.7, 31.0], [-8.3, 12.55, 30.45], [-11.23, 7.94, 29.68], [4.22, 6.13, 29.48], [-11.62, 11.21, 29.06], [-5.88, 15.32, 28.29], [-8.64, 11.89, 27.75], [-9.21, 14.32, 27.26], [-1.41, 1.49, 48.8], [2.56, 10.58, 48.17], [-1.42, 4.95, 48.05], [3.1, 7.89, 47.13], [-0.4, 2.92, 46.91], [0.19, 7.22, 46.28], [3.04, 11.25, 45.89], [1.09, 5.02, 45.27], [3.64, 8.71, 44.89], [1.03, 8.42, 44.26], [-0.55, 2.71, 43.22], [-1.22, 5.29, 42.59], [2.76, 10.83, 42.3], [1.46, 5.53, 41.54], [-1.45, 1.41, 41.25], [1.15, 8.61, 40.63], [-1.75, 4.49, 40.33], [3.49, 8.45, 39.59], [0.93, 4.74, 39.28], [0.26, 7.33, 38.65], [-1.39, 1.52, 37.61], [2.56, 10.49, 36.99], [-1.43, 4.96, 36.69], [3.14, 7.94, 35.93], [-0.49, 2.82, 35.64], [0.18, 7.19, 35.02], [3.08, 11.3, 34.73], [1.11, 5.04, 33.97], [3.68, 8.75, 33.67], [1.07, 8.47, 33.04], [-0.65, 2.52, 32.03], [-1.23, 4.89, 31.37], [2.57, 10.73, 31.05], [1.79, 5.52, 30.21], [-0.88, 1.35, 29.88], [1.45, 8.9, 29.71], [-1.41, 4.29, 28.92], [3.49, 8.31, 28.4], [0.91, 4.87, 28.05], [0.13, 7.06, 27.11], [-4.68, 3.81, 48.8], [-0.71, 12.89, 48.17], [-4.69, 7.27, 48.05], [-0.17, 10.2, 47.13], [-3.67, 5.24, 46.91], [-3.08, 9.54, 46.28], [-0.23, 13.57, 45.89], [-2.18, 7.34, 45.27], [0.36, 11.03, 44.89], [-2.24, 10.74, 44.26], [-3.83, 5.02, 43.22], [-4.49, 7.6, 42.59], [-0.51, 13.15, 42.3], [-1.82, 7.85, 41.54], [-4.72, 3.73, 41.25], [-2.12, 10.92, 40.63], [-5.02, 6.8, 40.33], [0.22, 10.76, 39.59], [-2.35, 7.05, 39.28], [-3.01, 9.64, 38.65], [-4.66, 3.83, 37.61], [-0.72, 12.81, 36.99], [-4.7, 7.28, 36.69], [-0.13, 10.26, 35.93], [-3.77, 5.13, 35.64], [-3.09, 9.5, 35.02], [-0.19, 13.62, 34.73], [-2.16, 7.35, 33.97], [0.41, 11.06, 33.67], [-2.2, 10.79, 33.04], [-3.63, 4.79, 31.77], [-4.11, 7.77, 31.15], [-0.3, 13.19, 30.97], [-1.74, 8.05, 30.42], [-4.73, 3.48, 29.79], [-2.2, 10.53, 29.57], [-5.1, 6.74, 28.95], [0.53, 10.61, 28.25], [-2.31, 7.1, 27.74], [-2.77, 9.54, 27.31]], "largest_force_eV_per_A": 0.028}, "run_times": ["structure search with the learned potential PET-MAD and D3 (360 atoms): 1,338 s on 16 vCPUs (Intel Xeon).", "r²SCAN+rVV10 potentials and edges of a bulk crystal in our DFT code, 2 runs (20 to 40 atoms): 6 to 14 s each on 16 vCPUs (AMD EPYC).", "HSE06 band edges of a bulk crystal in our DFT code (40 atoms): 18 s on 60 vCPUs (AMD EPYC).", "HSE06 band edges of a bulk crystal in our DFT code (20 atoms): 18 s on 16 vCPUs (AMD EPYC).", "r²SCAN+rVV10 relaxation of a slab in our DFT code, 3 runs (360 atoms): 1,201 to 4,714 s each on 60 vCPUs (AMD EPYC, Intel Xeon).", "r²SCAN+rVV10 single point of a slab in our DFT code, 2 runs (360 atoms): 676 to 1,256 s each on 60 vCPUs (AMD EPYC, Intel Xeon).", "r²SCAN+rVV10 relaxation of a slab in our DFT code, 3 runs (160 to 200 atoms): 297 to 662 s each on 16 vCPUs (AMD EPYC, Intel Xeon).", "r²SCAN+rVV10 single point of a slab in our DFT code, 3 runs (160 to 200 atoms): 108 to 384 s each on 16 vCPUs (AMD EPYC)."]}